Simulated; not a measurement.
{"material": "I4₁/amd CaCrO₄(110) on P-3m1 La₂O₃(0001)", "family": "junctions of semiconductors and insulators", "design": {"substrate": "La2O3", "film": "CaCrO4", "fit": 1}, "method": "One abrupt interface between two stoichiometric slabs in vacuum, at 0 K, with the film strained to the substrate. Indices are on the axes of each space group's standard setting. Each crystal was relaxed beforehand in r²SCAN+rVV10 in VASP. The learned potential PET-MAD ranked its faces and endings, and with D3 chose the arrangement, and but for magnetic metals and some other magnets set the film's thinning and inner displacements and each slab's far face, which DFT holds as they are. r²SCAN+rVV10 in our DFT code (PAW, 480 eV, dipole correction) relaxed up to 6 Å on each side of the interface, and the same atoms of each slab alone, for up to three pairs of endings. The values are those of the pair with the highest work of separation less the cost of its two cuts, which is the potential's less what the bare slabs gain in DFT. Band edges are those of the unstrained bulk crystals in HSE06, plus any spin–orbit shift from r²SCAN in VASP, lined up by the atoms' potentials in each slab's middle, and followed to the interface along any field there.", "check_against_measurements": {"summary": "The valence offsets were compared with published measurements on 103 pairs, whatever face was measured, and the conduction offsets on 40, many of them derived from measured gaps. They were 0.91 and 0.93 eV off (root mean square). Half of the valence offsets were within 0.38 eV, but 19 missed by over 1 eV, and the worst by 3.9 eV. Sorted afterwards, those with a face that is said to be made neutral by a partly filled plane, or with a warning of a field, did no better than predicting no change, and those with a gap of over 6 eV were about 1.2 eV off. The work and the dipole are unchecked. About a fifth of the library was added after this comparison: most of its magnets, ordered alloys and semimetals, every crystal of over 24 atoms, and those with Pr, Nd or a noble gas.", "properties": {"valence offset": {"bar": "missed, with a mean error in a change of 0.92 eV, against a bar of 0.35 and 1.76 for predicting no change", "least_change_taken_as_resolved": "0.95 eV"}, "conduction offset": {"bar": "missed, with a mean error in a change of 0.70 eV, against a bar of 0.35 and 1.42 for predicting no change", "least_change_taken_as_resolved": "0.95 eV"}}}, "known_limit": "Our DFT code often warns that a k-mesh, which is shifted off Γ, lacks the crystal's symmetry. For 107 bulk crystals with that warning, the HSE06 gaps were within 0.1 eV of VASP's. Its effect on the slabs is untested.", "warnings": ["Nothing tests how far the two crystals would react in time, or whether this interface could be grown. Other faces, endings or oxygen contents can give very different values."], "caution": "Some of these results are doubtful; see the notes after them.", "substrate": {"formula": "La2O3", "space_group": "P-3m1", "lattice_lengths_A": [3.924, 3.924, 6.077], "face": "(0001)", "cells_in_the_ending": 1, "outer_planes_before_relaxing": "O, La at 0.7 Å, O at 2.1 Å", "on_the_relaxed_bare_face": "each element's outermost atom lies at a depth of 0.0 Å for O and 0.6 Å for La", "hse06_gap_eV": 5.27, "r2scan_rvv10_gap_without_spin_orbit_coupling_eV": 4.18, "spin_orbit_coupling_included": true, "bare_ionisation_energy_eV": 6.37, "bare_electron_affinity_eV": 1.09}, "film": {"formula": "CaCrO4", "space_group": "I4_1/amd", "lattice_lengths_A": [7.217, 7.217, 6.256], "face": "(110)", "cells_in_the_ending": 1, "outer_planes_before_relaxing": "O₂, CaCr at 0.9 Å, O₂ at 1.9 Å, O₂ at 2.6 Å", "on_the_relaxed_bare_face": "each element's outermost atom lies at a depth of 0.0 Å for O, 0.9 Å for Cr and 1.1 Å for Ca", "note": "The lattice lengths are the unstrained crystal's, and the bare levels the strained film's.", "hse06_gap_eV": 3.56, "r2scan_rvv10_gap_without_spin_orbit_coupling_eV": 2.47, "spin_orbit_coupling_included": false, "bare_ionisation_energy_eV": 8.73, "bare_electron_affinity_eV": 5.17}, "fit": "3 cells of CaCrO₄(110) on 7 of La₂O₃(0001), with [1-10] along [5-4-10], in 93.3 Å² and 249 atoms; the film is strained by +1.7% and −4.2% in the plane and −0.5% along its normal", "values": {"valence_offset_eV": -1.73, "conduction_offset_eV": -3.44, "work_of_separation_J_per_m2": 0.58, "shortest_distance_across_A": 2.22, "interface_dipole_eV": 0.64, "alignment": "staggered (type II), with the lower conduction edge in CaCrO₄ and the higher valence edge in La₂O₃"}, "standard_errors": {}, "definitions": {"valence_offset_eV": "The film's valence edge less the substrate's.", "conduction_offset_eV": "The film's conduction edge less the substrate's.", "work_of_separation_J_per_m2": "The energy to part the interface into two relaxed slabs, with the film still strained.", "shortest_distance_across_A": "The shortest distance between an atom of the substrate and one of the film.", "interface_dipole_eV": "How far joining raises the film's levels against the substrate's, from where a common vacuum level puts them."}, "search": ["the learned potential PET-MAD, with D3's dispersion, relaxed 32 placings, and has a work of separation of 0.74 J/m² for this one", "La₂O₃ ends, before relaxing and in one cell of its face, in O, La at 0.7 Å, O at 2.1 Å", "CaCrO₄ ends, before relaxing and in one cell of its face, in O₂, CaCr at 0.9 Å, O₂ at 1.9 Å, O₂ at 2.6 Å"], "other_endings": [], "bonding": "shortest distance across 2.22 Å (Ca–O, the film's atom first); contacts within 1.17 times their covalent radii and 0.7 Å of both atoms' shortest: Ca–O 3.2 per nm² at 2.22–2.36 Å, O–La 8.6 per nm² at 2.62–3.19 Å, Cr–La 1.1 per nm² at 3.33 Å", "structure": {"cell_A": [[-1.962, 10.195, 0.0], [-7.848, -6.797, 0.0], [0.0, 0.0, 51.2]], "symbols": "O La O La O O La O La O O La O La O O La O La O O La O La O O La O La O O La O La O O La O La O O La O La O O La O La O O La O La O O La O La O O La O La O O La O La O O La O La O O La O La O O La O La O O La O La O O La O La O O La O La O O La O La O O O Ca Cr O O O O Ca Cr O O O O Ca Cr O O O O Ca Cr O O O O Ca Cr O O O O Ca Cr O O O O Ca Cr O O O O Ca Cr O O O O Ca Cr O O O O Ca Cr O O O O Ca Cr O O O O Ca Cr O O O O Ca Cr O O O O Ca Cr O O O O Ca Cr O O O O Ca Cr O O O O Ca Cr O O O O Ca Cr O O O O Ca Cr O O O O Ca Cr O O O O Ca Cr O O O O Ca Cr O O O O Ca Cr O O O O Ca Cr O O", "substrate_atoms": 105, "positions_from_the_learned_potential_A": [[-5.89, -1.14, 6.63], [-3.93, -2.27, 7.25], [-5.88, -3.39, 8.79], [-5.89, -1.13, 10.28], [-3.92, -2.26, 10.96], [-5.89, -1.13, 12.72], [-3.92, -2.27, 13.38], [-5.89, -3.4, 14.87], [-5.89, -1.13, 16.36], [-3.92, -2.27, 17.02], [-5.88, -1.25, 18.78], [-3.88, -2.35, 19.49], [-5.56, -3.83, 21.24], [-5.9, -1.26, 22.39], [-3.95, -2.33, 23.55], [-7.85, 2.26, 6.63], [-5.89, 1.13, 7.25], [-7.85, 0.01, 8.79], [-7.85, 2.26, 10.28], [-5.88, 1.13, 10.96], [-7.85, 2.27, 12.72], [-5.89, 1.13, 13.38], [-7.85, 0.0, 14.87], [-7.85, 2.27, 16.36], [-5.89, 1.13, 17.02], [-7.78, 2.29, 18.74], [-5.89, 1.04, 19.45], [-7.66, 0.15, 20.7], [-7.84, 2.19, 22.42], [-5.98, 0.89, 23.12], [-3.93, 2.26, 6.63], [-1.96, 1.13, 7.25], [-3.92, 0.01, 8.79], [-3.93, 2.26, 10.28], [-1.96, 1.13, 10.96], [-3.92, 2.27, 12.72], [-1.96, 1.13, 13.38], [-3.92, 0.0, 14.87], [-3.92, 2.27, 16.36], [-1.96, 1.13, 17.02], [-3.92, 2.18, 18.78], [-1.96, 1.17, 19.59], [-4.08, -0.49, 21.04], [-4.08, 2.31, 22.66], [-2.08, 1.13, 22.36], [-5.89, 5.66, 6.63], [-3.93, 4.53, 7.25], [-5.88, 3.4, 8.79], [-5.89, 5.66, 10.28], [-3.92, 4.53, 10.96], [-5.89, 5.66, 12.72], [-3.92, 4.53, 13.38], [-5.89, 3.4, 14.87], [-5.89, 5.66, 16.36], [-3.92, 4.53, 17.02], [-5.9, 5.66, 18.68], [-4.02, 4.49, 19.47], [-5.95, 3.37, 21.21], [-5.83, 5.65, 22.72], [-3.68, 4.53, 23.6], [-7.85, -4.53, 6.63], [-7.85, 4.53, 7.25], [-7.85, -6.79, 8.79], [-7.85, -4.53, 10.28], [-7.85, 4.53, 10.96], [-7.85, -4.53, 12.72], [-7.85, 4.53, 13.38], [0.0, 0.0, 14.87], [-7.85, -4.53, 16.36], [-7.85, 4.53, 17.02], [-7.93, -4.45, 18.85], [-7.84, 4.58, 19.47], [-7.53, -6.52, 20.86], [-7.81, -4.73, 22.49], [-8.87, 3.86, 23.73], [-1.96, 5.66, 6.63], [-7.85, -2.27, 7.25], [-1.96, 3.4, 8.79], [-1.96, 5.66, 10.28], [-7.85, -2.26, 10.96], [-1.96, 5.66, 12.72], [-7.85, -2.27, 13.38], [-1.96, 3.4, 14.87], [-1.96, 5.66, 16.36], [-7.85, -2.27, 17.02], [-2.02, 5.73, 18.88], [-7.92, -2.17, 19.5], [-2.58, 3.53, 21.01], [-2.09, 5.56, 22.32], [-7.92, -2.38, 21.97], [-1.96, -1.14, 6.63], [-1.96, 7.92, 7.25], [-3.92, 6.8, 8.79], [-1.96, -1.13, 10.28], [-1.96, 7.93, 10.96], [-1.96, -1.13, 12.72], [-1.96, 7.93, 13.38], [-3.92, 6.8, 14.87], [-1.96, -1.13, 16.36], [-1.96, 7.93, 17.02], [-1.92, -1.11, 18.92], [-1.84, 8.02, 19.54], [-4.33, 6.44, 21.18], [-2.11, -1.18, 22.61], [-2.08, 7.91, 22.08], [-1.94, 2.43, 44.57], [-3.42, 5.79, 44.57], [-1.7, 6.95, 43.44], [-4.64, 6.38, 43.68], [-1.44, 0.69, 42.73], [-3.92, 7.54, 42.74], [-3.87, -0.44, 41.9], [-9.35, 1.88, 41.91], [-1.7, -0.98, 41.01], [-4.65, -1.55, 40.99], [-3.51, -2.28, 40.07], [-7.74, -6.49, 40.06], [-2.82, 7.7, 39.36], [-2.55, 0.52, 39.36], [-4.65, 6.38, 38.46], [-3.67, 1.28, 38.44], [-2.52, 5.95, 37.44], [-2.85, 2.28, 37.44], [-0.88, 0.01, 36.94], [-2.52, -1.98, 36.94], [-4.65, -1.55, 35.91], [-1.7, -0.98, 35.94], [-2.61, 8.46, 34.95], [-2.76, -0.23, 34.96], [-1.78, 2.6, 34.34], [-3.59, 5.62, 34.34], [-1.7, 6.94, 33.39], [-4.65, 6.38, 33.36], [-1.54, 0.85, 32.36], [-3.83, 7.37, 32.36], [-3.83, -0.56, 31.87], [-9.39, 1.99, 31.87], [-1.7, -0.98, 30.84], [-4.65, -1.55, 30.87], [-3.54, -2.32, 29.94], [-7.72, -6.45, 29.93], [-2.81, 7.66, 29.21], [-2.55, 0.53, 29.21], [-4.65, 6.36, 28.35], [-3.66, 1.3, 28.3], [-2.56, 5.87, 27.31], [-2.84, 2.44, 27.46], [-0.88, 0.14, 26.76], [-2.51, -2.04, 26.75], [-4.6, -1.59, 25.74], [-1.71, -0.94, 25.86], [-2.61, 8.52, 24.86], [-2.81, -0.19, 24.91], [-7.82, 1.3, 44.57], [-7.35, -5.54, 44.57], [-5.62, -4.38, 43.44], [-0.72, 1.85, 43.68], [-7.33, -0.45, 42.73], [-7.84, -3.78, 42.74], [-1.91, 5.22, 41.9], [-5.43, -2.65, 41.91], [-7.59, -2.12, 41.01], [-2.68, 4.11, 40.99], [-1.55, 3.39, 40.07], [-5.78, -0.83, 40.06], [-6.74, -3.62, 39.36], [-8.44, -0.61, 39.36], [-0.72, 1.85, 38.46], [-1.7, 6.95, 38.44], [-6.45, -5.38, 37.44], [-8.74, 1.14, 37.44], [-6.77, -1.13, 36.94], [-8.41, -3.11, 36.94], [-2.68, 4.11, 35.91], [-7.59, -2.12, 35.94], [-6.54, -2.87, 34.95], [-8.65, -1.36, 34.96], [-7.67, 1.47, 34.34], [-7.51, -5.7, 34.34], [-5.63, -4.38, 33.39], [-0.72, 1.85, 33.36], [-7.43, -0.28, 32.36], [-7.75, -3.95, 32.36], [-1.86, 5.11, 31.87], [-5.47, -2.55, 31.87], [-7.59, -2.12, 30.84], [-2.69, 4.11, 30.87], [-1.56, 3.36, 29.95], [-5.76, -0.8, 29.93], [-6.73, -3.6, 29.16], [-8.43, -0.64, 29.13], [-0.72, 1.89, 28.37], [-1.71, 6.93, 28.25], [-6.44, -5.38, 27.28], [-8.78, 1.22, 27.32], [-6.82, -1.0, 26.51], [-8.38, -3.24, 26.44], [-2.75, 4.2, 25.77], [-7.63, -2.07, 25.57], [-6.5, -2.73, 24.57], [-8.82, -1.35, 24.68], [-3.9, -3.23, 44.57], [-5.38, 0.12, 44.57], [-3.66, 1.28, 43.44], [-6.6, 0.71, 43.68], [-5.37, 5.22, 42.73], [-5.88, 1.88, 42.74], [-7.79, 4.09, 41.9], [-3.46, 3.01, 41.91], [-5.63, 3.55, 41.01], [-8.57, 2.98, 40.99], [-7.44, 2.25, 40.07], [-3.82, 4.84, 40.06], [-4.78, 2.04, 39.36], [-6.48, 5.05, 39.36], [-6.61, 0.71, 38.46], [-5.63, -4.38, 38.44], [-4.48, 0.29, 37.44], [-4.81, -3.39, 37.44], [-4.81, 4.54, 36.94], [-6.45, 2.55, 36.94], [-8.57, 2.98, 35.91], [-5.63, 3.55, 35.94], [-4.57, 2.8, 34.95], [-6.69, 4.3, 34.96], [-3.74, -3.06, 34.34], [-5.55, -0.04, 34.34], [-3.67, 1.28, 33.39], [-6.61, 0.72, 33.36], [-5.46, 5.38, 32.36], [-5.79, 1.71, 32.36], [-7.75, 3.97, 31.87], [-3.5, 3.12, 31.87], [-5.63, 3.55, 30.84], [-8.57, 2.98, 30.87], [-7.47, 2.21, 29.93], [-3.8, 4.86, 29.92], [-4.8, 2.0, 29.23], [-6.48, 5.06, 29.14], [-6.61, 0.68, 28.34], [-5.62, -4.34, 28.24], [-4.45, 0.24, 27.33], [-4.8, -3.27, 27.32], [-4.95, 4.61, 26.45], [-6.49, 2.41, 26.7], [-8.59, 3.09, 25.81], [-5.51, 3.26, 25.7], [-4.22, 2.37, 25.22], [-6.41, 3.64, 24.37]], "relaxed_positions_A": [[-5.89, -1.14, 6.63], [-3.93, -2.27, 7.25], [-5.88, -3.39, 8.79], [-5.89, -1.13, 10.28], [-3.92, -2.26, 10.96], [-5.89, -1.13, 12.72], [-3.92, -2.27, 13.38], [-5.89, -3.4, 14.87], [-5.89, -1.13, 16.36], [-3.92, -2.27, 17.02], [-5.88, -1.24, 18.83], [-3.88, -2.34, 19.47], [-5.55, -3.78, 21.23], [-5.88, -1.21, 22.34], [-3.94, -2.28, 23.53], [-7.85, 2.26, 6.63], [-5.89, 1.13, 7.25], [-7.85, 0.01, 8.79], [-7.85, 2.26, 10.28], [-5.88, 1.13, 10.96], [-7.85, 2.27, 12.72], [-5.89, 1.13, 13.38], [-7.85, 0.0, 14.87], [-7.85, 2.27, 16.36], [-5.89, 1.13, 17.02], [-7.79, 2.29, 18.79], [-5.88, 1.05, 19.43], [-7.65, 0.12, 20.77], [-7.82, 2.2, 22.39], [-5.98, 0.93, 23.16], [-3.93, 2.26, 6.63], [-1.96, 1.13, 7.25], [-3.92, 0.01, 8.79], [-3.93, 2.26, 10.28], [-1.96, 1.13, 10.96], [-3.92, 2.27, 12.72], [-1.96, 1.13, 13.38], [-3.92, 0.0, 14.87], [-3.92, 2.27, 16.36], [-1.96, 1.13, 17.02], [-3.94, 2.2, 18.79], [-1.98, 1.16, 19.55], [-4.01, -0.28, 21.03], [-4.05, 2.3, 22.63], [-2.04, 1.18, 22.65], [-5.89, 5.66, 6.63], [-3.93, 4.53, 7.25], [-5.88, 3.4, 8.79], [-5.89, 5.66, 10.28], [-3.92, 4.53, 10.96], [-5.89, 5.66, 12.72], [-3.92, 4.53, 13.38], [-5.89, 3.4, 14.87], [-5.89, 5.66, 16.36], [-3.92, 4.53, 17.02], [-5.9, 5.66, 18.71], [-3.99, 4.48, 19.46], [-5.91, 3.42, 21.22], [-5.8, 5.68, 22.68], [-3.64, 4.53, 23.6], [-7.85, -4.53, 6.63], [-7.85, 4.53, 7.25], [-7.85, -6.79, 8.79], [-7.85, -4.53, 10.28], [-7.85, 4.53, 10.96], [-7.85, -4.53, 12.72], [-7.85, 4.53, 13.38], [0.0, 0.0, 14.87], [-7.85, -4.53, 16.36], [-7.85, 4.53, 17.02], [-7.9, -4.45, 18.87], [-7.84, 4.57, 19.45], [-7.64, -6.56, 20.85], [-7.8, -4.69, 22.43], [-8.82, 3.89, 23.71], [-1.96, 5.66, 6.63], [-7.85, -2.27, 7.25], [-1.96, 3.4, 8.79], [-1.96, 5.66, 10.28], [-7.85, -2.26, 10.96], [-1.96, 5.66, 12.72], [-7.85, -2.27, 13.38], [-1.96, 3.4, 14.87], [-1.96, 5.66, 16.36], [-7.85, -2.27, 17.02], [-2.01, 5.72, 18.91], [-7.91, -2.19, 19.5], [-2.45, 3.46, 20.96], [-2.03, 5.58, 22.3], [-7.88, -2.36, 22.11], [-1.96, -1.14, 6.63], [-1.96, 7.92, 7.25], [-3.92, 6.8, 8.79], [-1.96, -1.13, 10.28], [-1.96, 7.93, 10.96], [-1.96, -1.13, 12.72], [-1.96, 7.93, 13.38], [-3.92, 6.8, 14.87], [-1.96, -1.13, 16.36], [-1.96, 7.93, 17.02], [-1.93, -1.13, 18.92], [-1.87, 8.01, 19.53], [-4.29, 6.5, 21.17], [-2.03, -1.11, 22.6], [-2.04, 7.91, 22.18], [-1.93, 2.43, 44.57], [-3.42, 5.79, 44.56], [-1.7, 6.95, 43.43], [-4.64, 6.38, 43.67], [-1.44, 0.69, 42.73], [-3.92, 7.55, 42.74], [-3.86, -0.44, 41.9], [-9.35, 1.88, 41.9], [-1.7, -0.98, 41.01], [-4.64, -1.55, 40.98], [-3.51, -2.28, 40.06], [-7.74, -6.49, 40.06], [-2.81, 7.71, 39.36], [-2.55, 0.52, 39.36], [-4.64, 6.38, 38.46], [-3.66, 1.28, 38.43], [-2.52, 5.95, 37.43], [-2.85, 2.28, 37.43], [-0.88, 0.01, 36.94], [-2.52, -1.98, 36.94], [-4.64, -1.55, 35.91], [-1.7, -0.98, 35.94], [-2.61, 8.46, 34.95], [-2.76, -0.23, 34.96], [-1.78, 2.6, 34.34], [-3.59, 5.63, 34.34], [-1.7, 6.94, 33.38], [-4.64, 6.38, 33.35], [-1.54, 0.85, 32.36], [-3.83, 7.38, 32.36], [-3.82, -0.56, 31.86], [-9.39, 1.99, 31.86], [-1.7, -0.98, 30.83], [-4.64, -1.55, 30.86], [-3.53, -2.32, 29.94], [-7.71, -6.44, 29.94], [-2.81, 7.65, 29.24], [-2.53, 0.55, 29.25], [-4.64, 6.34, 28.31], [-3.66, 1.3, 28.33], [-2.53, 5.85, 27.35], [-2.84, 2.44, 27.48], [-0.86, 0.13, 26.82], [-2.51, -2.07, 26.79], [-4.58, -1.6, 25.69], [-1.69, -0.95, 25.91], [-2.58, 8.53, 24.92], [-2.8, -0.21, 24.98], [-7.82, 1.3, 44.57], [-7.34, -5.54, 44.56], [-5.62, -4.38, 43.43], [-0.72, 1.85, 43.67], [-7.32, -0.45, 42.73], [-7.84, -3.78, 42.74], [-1.9, 5.22, 41.9], [-5.42, -2.65, 41.9], [-7.59, -2.12, 41.01], [-2.68, 4.12, 40.98], [-1.55, 3.39, 40.06], [-5.78, -0.83, 40.06], [-6.74, -3.62, 39.36], [-8.44, -0.61, 39.36], [-0.72, 1.85, 38.46], [-1.7, 6.95, 38.43], [-6.44, -5.38, 37.43], [-8.73, 1.15, 37.43], [-6.77, -1.12, 36.94], [-8.41, -3.11, 36.94], [-2.68, 4.11, 35.91], [-7.59, -2.12, 35.94], [-6.53, -2.87, 34.95], [-8.65, -1.36, 34.96], [-7.66, 1.47, 34.34], [-7.51, -5.7, 34.34], [-5.63, -4.38, 33.38], [-0.72, 1.85, 33.35], [-7.42, -0.28, 32.36], [-7.75, -3.95, 32.36], [-1.86, 5.11, 31.86], [-5.46, -2.54, 31.86], [-7.59, -2.12, 30.83], [-2.68, 4.11, 30.86], [-1.55, 3.36, 29.95], [-5.76, -0.79, 29.94], [-6.75, -3.59, 29.19], [-8.41, -0.63, 29.17], [-0.72, 1.9, 28.33], [-1.71, 6.93, 28.28], [-6.43, -5.38, 27.32], [-8.78, 1.22, 27.35], [-6.79, -1.0, 26.54], [-8.38, -3.23, 26.49], [-2.74, 4.2, 25.73], [-7.62, -2.07, 25.61], [-6.51, -2.73, 24.6], [-8.79, -1.34, 24.73], [-3.9, -3.23, 44.57], [-5.38, 0.13, 44.56], [-3.66, 1.29, 43.43], [-6.6, 0.72, 43.67], [-5.36, 5.22, 42.73], [-5.88, 1.88, 42.74], [-7.79, 4.09, 41.9], [-3.46, 3.01, 41.9], [-5.62, 3.55, 41.01], [-8.57, 2.98, 40.98], [-7.43, 2.26, 40.06], [-3.82, 4.84, 40.06], [-4.77, 2.04, 39.36], [-6.47, 5.06, 39.36], [-6.61, 0.71, 38.46], [-5.63, -4.38, 38.43], [-4.48, 0.29, 37.43], [-4.81, -3.39, 37.43], [-4.8, 4.54, 36.94], [-6.44, 2.55, 36.94], [-8.57, 2.98, 35.91], [-5.63, 3.55, 35.94], [-4.57, 2.8, 34.95], [-6.68, 4.31, 34.96], [-3.74, -3.06, 34.34], [-5.55, -0.04, 34.34], [-3.66, 1.28, 33.38], [-6.61, 0.72, 33.35], [-5.46, 5.39, 32.36], [-5.79, 1.71, 32.36], [-7.75, 3.97, 31.86], [-3.5, 3.12, 31.86], [-5.62, 3.55, 30.83], [-8.57, 2.98, 30.86], [-7.46, 2.21, 29.94], [-3.8, 4.86, 29.93], [-4.81, 2.0, 29.25], [-6.47, 5.09, 29.19], [-6.6, 0.69, 28.3], [-5.62, -4.34, 28.27], [-4.43, 0.23, 27.36], [-4.81, -3.26, 27.34], [-4.91, 4.6, 26.54], [-6.51, 2.44, 26.74], [-8.58, 3.12, 25.77], [-5.51, 3.28, 25.75], [-4.25, 2.39, 25.24], [-6.4, 3.74, 24.46]], "largest_force_eV_per_A": 0.039}, "notes_on_the_results": {"warnings": ["The joined cell has rearranged, moving an atom of O in La₂O₃ by 1.3 Å, and another search could end elsewhere."]}, "run_times": ["structure search with the learned potential PET-MAD and D3 (249 atoms): 825 s on 16 vCPUs (AMD EPYC).", "r²SCAN+rVV10 potentials and edges of a bulk crystal in our DFT code, 2 runs (5 to 12 atoms): 6 s each on 16 vCPUs (AMD EPYC, Intel Xeon).", "HSE06 band edges of a bulk crystal in our DFT code, 2 runs (5 to 12 atoms): 7 to 11 s each on 16 vCPUs (AMD EPYC, Intel Xeon).", "r²SCAN+rVV10 relaxation of a slab in our DFT code, 3 runs (105 to 249 atoms): 71 to 1,240 s each on 16 vCPUs (AMD EPYC, Intel Xeon).", "r²SCAN+rVV10 single point of a slab in our DFT code (249 atoms): 432 s on 60 vCPUs (Intel Xeon).", "r²SCAN+rVV10 single point of a slab in our DFT code, 2 runs (105 to 144 atoms): 139 to 252 s each on 16 vCPUs (AMD EPYC, Intel Xeon)."]}